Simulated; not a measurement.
{"title": "Diffusion of Re through Mo₃Si, as an interstitial", "series": ["Guests in Mo₃Si, between the sites", "Re in silicides, between the sites"], "method": "Plane-wave PAW DFT in our DFT code, in a neutral periodic cell of the ideal crystal, of fixed size, at 0 K, with no zero-point energy or spin–orbit coupling. The learned potential PET-MAD-S 1.6 proposed starting structures, and gives none of the values. r²SCAN relaxed them with quicker settings: a 2×2×2 k-mesh, a smearing of 0.2 eV, coarser grids, larger cores for a host's late metals, and plane waves that fade out around 390 eV. r²SCAN's energies are single points at those structures, on a 5×5×5 mesh (interpolated from a coarser one) with that cutoff at 450 eV and a search for lower electronic and magnetic states, and are extrapolated from a smearing of 0.1 eV to none. PBEsol, RPBE and optB86b-vdW gave single points on the coarse mesh, with spin only where r²SCAN has moments and with those structures stretched to each one's own lattice, and take r²SCAN's correction for the mesh.", "search": "The potential found 17 forms and tried 100 paths between them. r²SCAN then made 27 relaxations, screened the saddles that could matter by single points, and made 17 climbing-image elastic bands, from bent starts. No saddle's vibrations were calculated. The search lets the guest push out a host atom that stays near, but adds no other defect to the ideal crystal. This is diffusion through the perfect lattice, while in a real film grain boundaries are often much faster.", "definitions": "The migration barrier is the highest saddle of the lowest path found on which the guest can travel without end, over the defect's lowest form. The highest saddle over the guest's own element is the solution energy plus the barrier. The guest comes from hexagonal close-packed Re. A relaxation volume is by how much the defect would swell a free crystal, and directions are on the conventional cell's three axes.", "known_errors": "Interstitials' barriers in compounds haven't been checked against measurements. In tests, a final mesh 1.6 times as dense moved 9 barriers by 0.01 eV on average (0.4% of their size, and 0.03 eV at most), and 21 vacancies' formation energies by 0.03 eV on average (1.4% of their size, and 0.13 eV at most). Cells of twice the size moved 14 barriers by 0.09 eV on average (3.0% of their size, and 0.39 eV at most), and 12 vacancies' formation energies by 0.07 eV on average (2.3% of their size, and 0.29 eV at most). VASP in our DFT code's place moved 7 barriers by 0.01 eV on average (0.3% of their size, and 0.02 eV at most), and 4 vacancies' formation energies by 0.01 eV on average (0.3% of their size, and 0.02 eV at most). The search can miss a lower path or form. Of 53 routes that a test searched again, twice as hard and with other potentials, 4 ended with a saddle or a resting form over 0.1 eV lower, and 2 with one that much higher, by up to 23% of the barrier. ", "host": {"name": "Mo₃Si", "structure": "Cr₃Si type (A15)", "space_group": "Pm-3n (223)", "r²SCAN lattice constants, Å": [4.884, 4.884, 4.884], "r²SCAN bulk modulus, GPa": 264, "supercell": "128 sites, at least 13.81 Å from their images", "formation energy, eV per atom": {"r²SCAN": -0.33, "PBEsol": -0.37, "RPBE": -0.31, "optB86b-vdW": -0.31}, "r²SCAN mean Bader charges, e": {"Mo": 0.21, "Si": -0.62}, "r²SCAN chemical potentials, in eV from the pure elements'": {"Mo-rich": {"Mo": 0.0, "Si": -1.32}, "Si-rich": {"Mo": -0.44, "Si": 0.0}}}, "values": {"migration barrier, eV": {"r²SCAN": 1.52, "PBEsol": 1.59, "RPBE": 1.56, "optB86b-vdW": 1.56}, "solution energy, eV": {"r²SCAN": 7.36, "PBEsol": 7.3, "RPBE": 6.72, "optB86b-vdW": 6.95}, "highest saddle over the guest's own element, eV": {"r²SCAN": 8.89, "PBEsol": 8.89, "RPBE": 8.28, "optB86b-vdW": 8.51}, "directions": "That barrier is for travel in all three dimensions.", "with the guest never resting on a host atom's site": {"lowest such form over the lowest of all, eV": {"r²SCAN": 0.41, "PBEsol": 0.46, "RPBE": 0.47, "optB86b-vdW": 0.45}, "migration barrier from that form, eV": {"r²SCAN": 1.11, "PBEsol": 1.14, "RPBE": 1.09, "optB86b-vdW": 1.11}}, "agreement": "r²SCAN, PBEsol, RPBE and optB86b-vdW put the migration barrier from 1.52 to 1.59 eV, a spread of 5% of r²SCAN's value."}, "rates": {"about": "Each is log₁₀ of a rate in s⁻¹, as ν exp(−E/kT) with that functional's energy. ν is 2.4 THz, the frequency in a sine-shaped well of the limiting hop's r²SCAN height, length and mass. That leaves out the entropy and the number of equivalent hops, which can add two or more decades, and an error of 0.1 eV is 0.75 decades at 400 °C.", "one interstitial's passages over the highest saddle": {"100 °C": {"r²SCAN": -8.2, "PBEsol": -9.1, "RPBE": -8.7, "optB86b-vdW": -8.7}, "400 °C": {"r²SCAN": 1.0, "PBEsol": 0.5, "RPBE": 0.7, "optB86b-vdW": 0.7}, "800 °C": {"r²SCAN": 5.2, "PBEsol": 4.9, "RPBE": 5.1, "optB86b-vdW": 5.1}}}, "the lowest form, in r²SCAN": {"form": "The guest is on a site of Si, 0.12 Å from its centre. Empty or shared site: Mo (2.8 Å from the guest). An atom of Si (2.4 Å from the guest) lies off the sites, 2.3 Å from an atom of Mo. An atom of Mo (3.9 Å from the guest) lies off the sites, 2.3 Å from an atom of Si.", "guest's nearest atoms' distances, Å": {"Si": [2.37], "Mo": [2.64, 2.71, 2.72, 2.72, 2.72, 2.77, 2.78, 2.8, 2.86, 2.89, 2.9]}, "guest's Bader charge, e": -0.86, "guest's Bader volume, Å³": 17.5, "guest's moment, μB": 0.0, "relaxation volume, Å³": 25.3, "atoms around the guest (x y z from it, Å)": "Si -1.91 -1.27 -0.63; Mo 2.37 1.17 -0.01; Mo -0.12 2.40 -1.25; Mo 1.13 -0.06 2.47; Mo -0.12 2.41 1.24; Mo 2.39 -1.30 -0.02; Mo 1.16 -0.05 -2.51; Mo -0.10 -2.50 1.21; Mo -2.58 1.10 0.05; Mo -1.32 0.00 2.54; Mo 0.01 -2.58 -1.31; Mo -1.29 -0.01 -2.60"}, "the highest saddle, in r²SCAN": {"on a hop in which": "the guest moves 2.19 Å", "guest's nearest atoms' distances, Å": {"Si": [2.18], "Mo": [2.31, 2.36, 2.36, 2.74, 2.74]}, "guest's Bader charge, e": -1.11, "guest's Bader volume, Å³": 17.5, "guest's moment, μB": 0.0, "relaxation volume, Å³": 27.6, "atoms around the guest (x y z from it, Å)": "Si 1.16 0.00 1.84; Mo -2.31 0.00 -0.02; Mo 0.99 -1.34 -1.67; Mo 0.99 1.34 -1.67; Mo -0.49 -2.43 1.17; Mo -0.49 2.43 1.17; Mo -1.69 0.00 2.40; Mo -1.66 0.00 -2.48; Si -1.67 -2.42 -1.30; Si -1.67 2.42 -1.30; Mo 3.24 0.00 -0.08; Mo 1.98 -2.38 1.13; Mo 1.98 2.38 1.13"}, "path": {"about": "Energies here are r²SCAN's with the quicker settings, over form A, which is the lowest with the final ones. These hops can be repeated without end, and each round advances the guest by 2.44 Å along [1 0 0] on average.", "forms": {"A": {"energy, eV": 0.0, "form": "The guest is on a site of Si, 0.12 Å from its centre. Empty or shared site: Mo (2.8 Å from the guest). An atom of Si (2.4 Å from the guest) lies off the sites, 2.3 Å from an atom of Mo. An atom of Mo (3.9 Å from the guest) lies off the sites, 2.3 Å from an atom of Si."}, "B": {"energy, eV": 0.42, "form": "The guest lies off the sites, 1.74 Å from the nearest."}, "C": {"energy, eV": 0.52, "form": "The guest is on a site of Mo, 0.64 Å from its centre. An atom of Mo (2.3 Å from the guest) lies off the sites, 2.28 Å from an atom of Si."}}, "hops": [{"from": "B", "to": "C", "in which": "an atom of Mo moves 1.17 Å and the guest moves 1.16 Å", "top, eV": 0.88}, {"from": "C", "to": "C", "in which": "an atom of Mo moves 0.69 Å", "top, eV": 0.63}, {"from": "C", "to": "B", "in which": "an atom of Mo moves 1.17 Å and the guest moves 1.16 Å", "top, eV": 0.88}, {"from": "B", "to": "B", "in which": "the guest moves 2.19 Å", "top, eV": 1.5}]}, "run_times": ["r²SCAN relaxation of the perfect supercell, in our DFT code (128 atoms): 153 s on 16 vCPUs (Intel Xeon).", "r²SCAN single points at the full cutoff, on the fine mesh with a search for lower electronic states, and on the coarse mesh, in our DFT code, 6 runs (128 to 129 atoms): 41 to 48 s each on one H100.", "single points in PBEsol, RPBE, optB86b-vdW, in our DFT code, 2 runs (128 to 129 atoms): 12 to 34 s each on one H100.", "relaxations of a reference crystal or molecule in each functional, in our DFT code, 8 runs (1 to 8 atoms): 5 to 21 s each on 8 vCPUs (AMD EPYC).", "a search for forms and paths with the learned potential PET-MAD-S 1.6, which only proposes structures, 2 runs (129 atoms): 2,185 to 3,386 s each on 8 vCPUs (AMD EPYC).", "a stretch of the search for the lowest path, which is many r²SCAN relaxations and elastic bands, in our DFT code (129 atoms): 760 s on one H100."]}